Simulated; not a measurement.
{"property": "segregation of a dopant, solute or vacancy to a planar fault", "host": "GaP", "host_structure": "zinc-blende", "fault": "coherent twin boundary on (1 1 1)", "guest": "C on a site of P, at a charge of −1", "series": ["Guests on sites of P at the coherent twin boundary on (1 1 1) in zinc-blende GaP"], "definition": "A segregation energy is that of the cell with the guest at a site, less that with it at the reference, 8.3 Å from the fault's middle. A negative one means that the fault binds the guest. The twin is a rotated one, which keeps the crystal's polarity. The cell has a uniform background of opposite charge, and no free carriers. The record is for this charge alone, which needn't be the stable one. The fault is polar: in r²SCAN an electron's potential energy steps by −0.003 eV across it, as the height rises towards the cation face. So a negative guest lies 0.003 eV higher anywhere below the fault, until free carriers screen the step. Its energies are shifted to count from the crystal on the other side, with the repeated cell's own field taken out. Every method takes r²SCAN's step, so they agree more than they otherwise would. ", "method": "r²SCAN in VASP 6.6.1, with plane waves and PAW, in a fixed periodic cell of 288 sites, in which the faults lie 19 Å apart and the guest 13.4 Å from its images. The learned potential PET-MAD, which knows no charge, relaxed 24 starts, with the guest or its neighbours pushed off each site. r²SCAN relaxed every atom, from each ideal site, shaken and without symmetry. It took the PAW files P, Ga and C, and our own optimiser moved the atoms. Any Bader charges are critic2's, on VASP's grid, and any moments are within the PAW spheres. The plane waves had a cutoff of 500 eV, with Gaussian smearing of 0.01 eV, and energies are taken to zero width. The k-mesh was 2×2×1, shifted off Γ. Each final structure was run with and without spin, unless it had closed shells and a gap of over 0.4 eV, and the lower state kept. HSE06 and PBEsol repeated the main sites as single points on r²SCAN's structures, at 500 and 500 eV. The structures were scaled by 1.001 for PBEsol, which brings the pure host to that functional's own volume. HSE06 began from r²SCAN's spin, at the one k-point (¼, ¼, ¼) and with a coarser grid for the orbitals, and its energies add r²SCAN's change from those to its own mesh and grid. There is no spin–orbit coupling, and no vibration or temperature. Neighbours are listed out to 2.89 Å, or to 1.22 times the nearest one's distance if that is more. The clean fault's and the perfect crystal's values are from smaller cells, with their own meshes and cutoffs. VASP's warning BRMIX is harmless where it comes from starting a charged cell with neutral atoms' densities.", "known_errors": "No segregation energy has been checked against a measurement. Wider or longer cells moved ten guests' energies by 0.003 eV (3%) on average, and at most by 0.019. A search with about three times the starts, and harder shakes, changed one of 32 cases drawn at random by over 0.01 eV: an interstitial H, by 0.08. None of those guests had a lone pair. Any checks and tests that are quoted were made in another program, our DFT code, on like cells. On 33 cases in semiconductors, the two programs' segregation energies differed on average by 0.005 eV (2%) in r²SCAN and 0.004 (2%) in HSE06, and at most by 0.04 of 1.5 eV.", "segregation_energy_on_the_site_nearest_the_fault's_middle_eV": {"r2SCAN": 0.04, "HSE06": 0.033, "PBEsol": 0.034}, "agreement": "The methods agree on the sign. They span 0.007, or 20% of their mean size.", "lowest_site_near_the_fault": {"height_ang": -5.14, "segregation_energy_eV": {"r2SCAN": 0.002, "HSE06": 0.001, "PBEsol": 0.002}}, "sites": [{"height_ang": 1.19, "segregation_energy_eV": {"r2SCAN": 0.04, "HSE06": 0.033, "PBEsol": 0.034}, "r2SCAN": {"without_the_guest": {"stacking": "hexagonal", "neighbours_ang": "3 Ga at 2.368, 1 Ga at 2.378"}, "neighbours_ang": "3 Ga at 2.036, 1 Ga at 2.042", "move_off_the_site_ang": 0.0, "bader_charge_e": -1.3, "gap_on_a_mesh_that_misses_the_band_edges_eV": 1.8}}, {"height_ang": -1.98, "segregation_energy_eV": {"r2SCAN": 0.019, "HSE06": 0.017, "PBEsol": 0.02}, "r2SCAN": {"without_the_guest": {"stacking": "cubic", "neighbours_ang": "4 Ga at 2.368"}, "neighbours_ang": "1 Ga at 2.032, 3 Ga at 2.038", "move_off_the_site_ang": 0.0, "bader_charge_e": -1.3, "gap_on_a_mesh_that_misses_the_band_edges_eV": 1.81}}, {"height_ang": 4.35, "segregation_energy_eV": {"r2SCAN": 0.004}, "r2SCAN": {"without_the_guest": {"stacking": "cubic", "neighbours_ang": "4 Ga at 2.367"}, "neighbours_ang": "4 Ga at 2.036", "move_off_the_site_ang": 0.01, "bader_charge_e": -1.3, "gap_on_a_mesh_that_misses_the_band_edges_eV": 1.82}}, {"height_ang": -5.14, "segregation_energy_eV": {"r2SCAN": 0.002, "HSE06": 0.001, "PBEsol": 0.002}, "r2SCAN": {"without_the_guest": {"stacking": "cubic", "neighbours_ang": "4 Ga at 2.367"}, "neighbours_ang": "4 Ga at 2.037", "move_off_the_site_ang": 0.0, "bader_charge_e": -1.3, "gap_on_a_mesh_that_misses_the_band_edges_eV": 1.85}}, {"height_ang": 7.5, "segregation_energy_eV": {"r2SCAN": 0.0}, "r2SCAN": {"without_the_guest": {"stacking": "cubic", "neighbours_ang": "4 Ga at 2.367"}, "neighbours_ang": "4 Ga at 2.036", "move_off_the_site_ang": 0.01, "bader_charge_e": -1.3, "gap_on_a_mesh_that_misses_the_band_edges_eV": 1.86}}, {"height_ang": -8.29, "role": "the reference", "stands_at_eV": 0.002, "r2SCAN": {"without_the_guest": {"stacking": "cubic", "neighbours_ang": "4 Ga at 2.367"}, "neighbours_ang": "4 Ga at 2.036", "move_off_the_site_ang": 0.01, "bader_charge_e": -1.3, "gap_on_a_mesh_that_misses_the_band_edges_eV": 1.87}}], "clean_fault_r2SCAN": {"energy_mJ_per_m2": 20.4, "expansion_along_the_normal_ang": 0.013, "volume_for_each_site_ang3": 20.43}, "perfect_crystal_r2SCAN": {"space_group": "F-43m (216)", "unstrained_cell_to_which_the_indices_refer": {"a_ang": 5.466, "b_ang": 5.466, "c_ang": 5.466, "alpha": 90.0, "beta": 90.0, "gamma": 90.0}, "bulk_modulus_at_fixed_shape_and_sites_GPa": 91, "unstrained_gap_on_its_own_denser_mesh_eV": 1.9}, "structures_r2SCAN": {"about": "The atoms are those nearest the guest, in Å from it, with z along the fault's normal.", "cell_ang": [[11.596, -6.695, 0.0], [0.0, 13.39, 0.0], [0.0, 0.0, 37.899]], "at_a_height_of_1.19_ang": ["C 0.000 0.000 0.000", "Ga 1.663 0.960 0.675", "Ga -0.001 -1.921 0.675", "Ga -1.664 0.959 0.675", "Ga 0.001 0.002 -2.042", "P 1.902 1.095 3.082", "P -1.903 1.095 3.082", "P -0.001 -2.200 3.081", "P 1.901 3.282 0.009", "P 3.792 0.005 0.009", "P 1.891 -3.287 0.009", "P -3.793 0.005 0.009", "P -1.901 3.282 0.009", "P -1.893 -3.288 0.009", "P 0.001 -2.179 -3.107", "P 1.890 1.093 -3.107", "P -1.888 1.093 -3.107"], "at_the_reference": ["C 0.000 0.000 0.000", "Ga 0.000 -0.001 -2.034", "Ga -1.665 -0.961 0.674", "Ga 1.664 -0.961 0.674", "Ga 0.000 1.922 0.674", "P 1.888 1.089 -3.091", "P 0.001 -2.181 -3.091", "P -1.888 1.089 -3.092", "P -1.902 -1.098 3.082", "P 1.903 -1.098 3.083", "P 0.000 2.198 3.082", "P 1.890 3.288 0.009", "P 3.793 -0.008 0.009", "P -1.903 -3.282 0.009", "P 1.903 -3.282 0.010", "P -3.794 -0.007 0.009", "P -1.891 3.289 0.009"]}, "run_times": ["r²SCAN relaxation of the perfect crystal, in VASP (2 atoms): 101 s on 16 vCPUs (AMD EPYC).", "r²SCAN relaxation of a fault, with single points of it and of the perfect crystal, in VASP, 2 runs (24 to 44 atoms): 534 to 1,458 s each on 32 vCPUs (AMD EPYC).", "a search of a guest's sites and forms on the learned potential PET-MAD (288 atoms): 191 s on 16 vCPUs (AMD EPYC).", "r²SCAN runs of the wide cell without a guest, in VASP, 2 runs (288 atoms): 2,641 to 5,786 s each on 32 vCPUs (AMD EPYC).", "r²SCAN relaxation and single point of a guest at one site, in VASP, 6 runs (288 atoms): 8,150 to 13,485 s each on 32 vCPUs (AMD EPYC).", "HSE06 single points on r²SCAN's structures, in VASP, 4 runs (288 atoms): 7,922 to 14,839 s each on 32 vCPUs (AMD EPYC, Intel Xeon).", "PBEsol search for the perfect crystal's volume, in VASP (2 atoms): 11 s on 16 vCPUs (AMD EPYC).", "PBEsol single points on r²SCAN's structures, in VASP, 4 runs (288 atoms): 1,010 to 1,833 s each on 32 vCPUs (AMD EPYC, Intel Xeon)."]}